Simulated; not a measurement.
{"series": "On FeCl₂(10-14), one Fe atom takes one CO after another", "what_changes": "their number", "about": "These values are gathered from the members' own records, and the series may have further members that aren't given here. A pair of members is compared in the methods that have both. The methods disagree on it if two put it in opposite orders, each by more than any stated margin, and it's otherwise too close to tell if one is within that margin. Signs are counted likewise. A percentage is null where the mean size is within the margin. Agreement between methods doesn't show that they're right.", "quantities": [{"quantity": "the energy to take up the last ligand, in eV", "methods_and_checks": ["A model of a step in thermal atomic layer etching. Materials and reagents are varied systematically, so this pair needn't be a known or workable etch. Each value is the energy of its equation's right side less the left, so a large positive one is a very unfavourable step. What isn't in square brackets is a gas. Each gas is the one written molecule, though some would condense or form dimers, as those of Al and Ga do strongly. Plane-wave PAW DFT, with no zero-point terms. Learned potentials proposed the structures, r²SCAN+rVV10 converged them, and any other method is a single point on those. RPBE has no dispersion term, so can put a state that dispersion binds, as it does a large adsorbed molecule, far too high. This sort of step hasn't been checked against measurements on surfaces. With two or more ligands on the atom, one search alone can miss a far lower form. "], "members": [{"member": "1", "note": "[surface] + CO → [Fe with 1 CO]. In r²SCAN+rVV10 another spin of the surface lies within 0.3 eV, which the other methods didn't calculate and may prefer. HSE06-D3(BJ), RPBE and rev-vdW-DF2 are less sure here. Its own record lists a doubt.", "r²SCAN+rVV10": -0.61, "HSE06-D3(BJ)": -0.42, "rev-vdW-DF2": -0.55, "RPBE": -0.23}, {"member": "2", "note": "[Fe with 1 CO] + CO → [Fe with 2 CO]. In r²SCAN+rVV10 another spin of the surface lies within 0.3 eV, which the other methods didn't calculate and may prefer. With 2 CO, a form with a ligand on a neighbouring atom may lie lower. With 2 CO, 1 of the surface's own Cl has gone to a new site, and that state's energy includes this, on which the methods can differ much. HSE06-D3(BJ), RPBE and rev-vdW-DF2 are less sure here. Its own record lists a doubt.", "r²SCAN+rVV10": -0.17, "HSE06-D3(BJ)": 0.38}]}, {"quantity": "the energy for the atom to leave with its ligands, in eV", "methods_and_checks": ["A model of a step in thermal atomic layer etching. Materials and reagents are varied systematically, so this pair needn't be a known or workable etch. Each value is the energy of its equation's right side less the left, so a large positive one is a very unfavourable step. What isn't in square brackets is a gas. Each gas is the one written molecule, though some would condense or form dimers, as those of Al and Ga do strongly. Plane-wave PAW DFT, with no zero-point terms. Learned potentials proposed the structures, r²SCAN+rVV10 converged them, and any other method is a single point on those. RPBE has no dispersion term, so can put a state that dispersion binds, as it does a large adsorbed molecule, far too high. This sort of step hasn't been checked against measurements on surfaces. With two or more ligands on the atom, one search alone can miss a far lower form. "], "members": [{"member": "1", "note": "[Fe with 1 CO] → [vacancy] + FeCl₂(CO). In r²SCAN+rVV10 another spin of the surface lies within 0.3 eV, which the other methods didn't calculate and may prefer. HSE06-D3(BJ), RPBE and rev-vdW-DF2 are less sure here. Its own record lists a doubt.", "r²SCAN+rVV10": 2.07, "HSE06-D3(BJ)": 3.37, "rev-vdW-DF2": 1.1, "RPBE": -0.3}, {"member": "2", "note": "[Fe with 2 CO] → [vacancy] + FeCl₂(CO)₂. With 2 CO, a form with a ligand on a neighbouring atom may lie lower. In r²SCAN+rVV10 another spin of the surface lies within 0.3 eV, which the other methods didn't calculate and may prefer. With 2 CO, 1 of the surface's own Cl has gone to a new site, and that state's energy includes this, on which the methods can differ much. HSE06-D3(BJ), RPBE and rev-vdW-DF2 are less sure here. Its own record lists a doubt.", "r²SCAN+rVV10": 1.36, "HSE06-D3(BJ)": 2.35}]}, {"quantity": "the energy of the whole removal from this site, in eV", "methods_and_checks": ["A model of a step in thermal atomic layer etching. Materials and reagents are varied systematically, so this pair needn't be a known or workable etch. Each value is the energy of its equation's right side less the left, so a large positive one is a very unfavourable step. What isn't in square brackets is a gas. Each gas is the one written molecule, though some would condense or form dimers, as those of Al and Ga do strongly. Plane-wave PAW DFT, with no zero-point terms. Learned potentials proposed the structures, r²SCAN+rVV10 converged them, and any other method is a single point on those. RPBE has no dispersion term, so can put a state that dispersion binds, as it does a large adsorbed molecule, far too high. This sort of step hasn't been checked against measurements on surfaces. With two or more ligands on the atom, one search alone can miss a far lower form. "], "members": [{"member": "1", "note": "[surface] + CO → [vacancy] + FeCl₂(CO). HSE06-D3(BJ), RPBE and rev-vdW-DF2 are less sure here. Its own record lists a doubt.", "r²SCAN+rVV10": 1.46, "HSE06-D3(BJ)": 2.95, "rev-vdW-DF2": 0.55, "RPBE": -0.53}, {"member": "2", "note": "[surface] + 2 CO → [vacancy] + FeCl₂(CO)₂. HSE06-D3(BJ), RPBE and rev-vdW-DF2 are less sure here. Its own record lists a doubt.", "r²SCAN+rVV10": 0.57, "HSE06-D3(BJ)": 2.31, "rev-vdW-DF2": -0.35, "RPBE": -1.16}], "agreement": {"margin": 0.03, "all methods but RPBE": {"on_each_member's_sign": {"agree": 1, "disagree": 1}, "on_each_pair's_order": {"agree": 1, "disagree": 0}}, "all methods": {"on_each_member's_sign": {"agree": 0, "disagree": 2}, "on_each_pair's_order": {"agree": 1, "disagree": 0}}, "HSE06-D3(BJ) against r²SCAN+rVV10": {"on_each_member's_sign": {"agree": 2, "disagree": 0}, "on_each_pair's_order": {"agree": 1, "disagree": 0}, "mean_difference": 1.62, "mean_absolute_difference_as_percent_of_the_mean_size": 159.1, "mean_absolute_difference_in_changes_between_members_as_percent_of_their_mean_size": 28.1}, "rev-vdW-DF2 against r²SCAN+rVV10": {"on_each_member's_sign": {"agree": 1, "disagree": 1}, "on_each_pair's_order": {"agree": 1, "disagree": 0}, "mean_difference": -0.915, "mean_absolute_difference_as_percent_of_the_mean_size": 90.1, "mean_absolute_difference_in_changes_between_members_as_percent_of_their_mean_size": 1.1}, "RPBE against r²SCAN+rVV10": {"on_each_member's_sign": {"agree": 0, "disagree": 2}, "on_each_pair's_order": {"agree": 1, "disagree": 0}, "mean_difference": -1.86, "mean_absolute_difference_as_percent_of_the_mean_size": 183.3, "mean_absolute_difference_in_changes_between_members_as_percent_of_their_mean_size": 29.2}}}, {"quantity": "the energy of the whole removal from the bulk crystal, in eV", "methods_and_checks": ["A model of a step in thermal atomic layer etching. Materials and reagents are varied systematically, so this pair needn't be a known or workable etch. Each value is the energy of its equation's right side less the left, so a large positive one is a very unfavourable step. What isn't in square brackets is a gas. Each gas is the one written molecule, though some would condense or form dimers, as those of Al and Ga do strongly. Plane-wave PAW DFT, with no zero-point terms. Learned potentials proposed the structures, r²SCAN+rVV10 converged them, and any other method is a single point on those. RPBE has no dispersion term, so can put a state that dispersion binds, as it does a large adsorbed molecule, far too high. This sort of step hasn't been checked against measurements on surfaces. With two or more ligands on the atom, one search alone can miss a far lower form. "], "members": [{"member": "1", "note": "[Fe's share of the crystal] + CO → FeCl₂(CO). Its own record lists a doubt.", "r²SCAN+rVV10": 1.2, "HSE06-D3(BJ)": 1.66, "rev-vdW-DF2": 0.92, "RPBE": -0.04}, {"member": "2", "note": "[Fe's share of the crystal] + 2 CO → FeCl₂(CO)₂. Its own record lists a doubt.", "r²SCAN+rVV10": 0.32, "HSE06-D3(BJ)": 1.02, "rev-vdW-DF2": 0.02, "RPBE": -0.66}], "agreement": {"margin": 0.03, "all methods but RPBE": {"on_each_member's_sign": {"agree": 1, "disagree": 0, "too_close_to_tell": 1}, "on_each_pair's_order": {"agree": 1, "disagree": 0}}, "all methods": {"on_each_member's_sign": {"agree": 0, "disagree": 2}, "on_each_pair's_order": {"agree": 1, "disagree": 0}}, "HSE06-D3(BJ) against r²SCAN+rVV10": {"on_each_member's_sign": {"agree": 2, "disagree": 0}, "on_each_pair's_order": {"agree": 1, "disagree": 0}, "mean_difference": 0.58, "mean_absolute_difference_as_percent_of_the_mean_size": 76.3, "mean_absolute_difference_in_changes_between_members_as_percent_of_their_mean_size": 27.3}, "rev-vdW-DF2 against r²SCAN+rVV10": {"on_each_member's_sign": {"agree": 1, "disagree": 0, "too_close_to_tell": 1}, "on_each_pair's_order": {"agree": 1, "disagree": 0}, "mean_difference": -0.29, "mean_absolute_difference_as_percent_of_the_mean_size": 38.2, "mean_absolute_difference_in_changes_between_members_as_percent_of_their_mean_size": 2.3}, "RPBE against r²SCAN+rVV10": {"on_each_member's_sign": {"agree": 0, "disagree": 2}, "on_each_pair's_order": {"agree": 1, "disagree": 0}, "mean_difference": -1.11, "mean_absolute_difference_as_percent_of_the_mean_size": 146.1, "mean_absolute_difference_in_changes_between_members_as_percent_of_their_mean_size": 29.5}}}]}